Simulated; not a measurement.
{"reaction": "AlH(CH3)2 + CH3CH2OH → Al(CH3CH2O)(CH3)2 + H2", "what": "Protolysis in the gas: the CH3CH2O of CH3CH2OH takes the place of H on Al, and that leaves with its H.", "about": "One reaction of two uncharged molecules in the gas. The first is a precursor for atomic layer or chemical vapour deposition, a fragment of one or the product of its earlier exchanges, and the other a co-reactant, etchant, by-product or radical that it may meet. Such reactions run where doses overlap, and are only analogues of those on a surface. The reaction was listed by rule, so the same pair may react faster in another way, and its molecules may never have been made. Each is taken as a monomer, though some, such as BH3 and many of Al's, dimerise. Formulas show which atoms are joined, and no multiple bonds.", "method": {"program": "PySCF 2.15.1, in Gaussian basis sets with density fitting. Elements beyond Kr have scalar-relativistic core potentials, and lighter ones no relativity.", "search": "The learned potential OrbMol-v2 searched each molecule's shapes, conformers and spins. It sought the path from random guesses with the bonds half made, and by drawing the free molecules together, and followed each saddle down on both sides. Isomers of one complex are taken to interconvert freely.", "structures": "The lowest few forms of each molecule and the lowest path's saddles were relaxed in ωB97X-D3(BJ), in def2-TZVP with def2-SVP on C and H. So were that path's intermediates, and the reactants' complex and the deepest one where the potential binds them by over 34 kJ/mol, in one whole spin. That functional also gave the harmonic vibrations (by finite differences), the dipoles, the Mayer bond orders and the Hirshfeld charges, whose free atoms are spherical, spin-restricted Hartree–Fock ones.", "energies": "Single points on those structures in def2-TZVPD, with no counterpoise correction. ωB97M-V is the main method, and each molecule has the spin that is lowest in it. Open shells are unrestricted, and so is a singlet saddle, pair's complex or molecule with a partly filled d shell, where ωB97X-D3(BJ) finds that lower. Those states were tested for stability only in that functional, from which the others start. The d⁰ molecules of Cr, Ru and Os were tested too, unless a doubt says otherwise, but are taken as open shells only where all four functionals prefer that by 8 kJ/mol or more, since exact exchange favours it. Other singlet molecules are restricted and untested. r²SCAN has no exact exchange, and usually puts barriers too low. Spin–orbit coupling is left out, but for the levels of free O, OH and halogen atoms, which are from separate first-order PBE0 runs in our DFT code.", "CCSD(T)": "On restricted Hartree–Fock orbitals with a frozen core, in def2-TZVPP, plus MP2's change on going to def2-QZVPP. It isn't extrapolated to a complete basis. Transition metals' outer s and p shells, and the d shells of Ga to Br and In to I, are correlated in these valence bases with no counterpoise correction, which overbinds their saddles and complexes (by up to 26 kJ/mol, or 39%, in a few tests in MP2).", "thermal_terms": "Ideal gases at 1 bar, of rigid rotors with unscaled harmonic vibrations, each in one conformer. The entropy of modes under about 100 cm⁻¹ is damped by Grimme's formula. All the methods share these terms.", "rates": "Transition-state theory from the free reactants over each saddle, with Eckart's tunnelling. That is in series with their meeting, as hard spheres 5 Å across, and with the products' parting, by detailed balance with such a meeting (or for a single product, with its falling apart at kT/h). They're forward rates, in the limit of high pressure, with any complex in a steady state. An error of 10 kJ/mol changes one eightfold at 300 °C. The shared entropies' error can be tenfold too, and isn't in the spread."}, "known_errors": ["Against measurements on small molecules, ωB97M-V missed three of our five marks. Its reaction enthalpies are off by 7 kJ/mol on average (8%) in 27 cases with no transition metal, which passed, and by 20 (24%) in 14 with one, which missed. Its 16 rates of abstraction are off threefold on average, which passed. Its 12 other rates are off twentyfold, and their changes between like cases by 106%, which missed. The worst are its only two of transition metals: Ti(NMe2)4 with NH3 is ten million times too slow, for no known reason, and Fe(CO)4 with H2, which changes spin, 20,000 times too fast. Its 20 activation energies are off by 7 kJ/mol (42%), which missed. In that order CCSD(T), which lacks that Ti case, is off by 6%, 16%, elevenfold, eightfold and 21%. Four more cases have no calculated rate. Nearly all the rates are of silanes and germanes, and none is of Mo, W, Ru, Rh or Ir, nor of an exchange between centres, a silylation, an addition to an oxo or a transfer of O.", "In 47 random cases with a rate, most of them small, a separate search from other random starts gave one over ten times higher in 1 (2%), by 300,000 times, and over ten times lower in 2.", "DFT refines only the potential's lowest saddle for a stage, unless that fails. "], "molecules": {"AlH(CH3)2": {"spin": "singlet", "reacting_bonds": ["Al–H 1.59 Å, order 0.94"], "charges_e": ["Al +0.55"], "dipole_D": 0.75, "symmetry_number": 2}, "CH3CH2OH": {"spin": "singlet", "reacting_bonds": ["H–O 0.96 Å, order 0.98"], "dipole_D": 1.66, "symmetry_number": 1}, "Al(CH3CH2O)(CH3)2": {"spin": "singlet", "reacting_bonds": ["Al–O 1.70 Å, order 1.14"], "charges_e": ["Al +0.61"], "dipole_D": 1.03, "symmetry_number": 1}, "H2": {"spin": "singlet", "reacting_bonds": ["H–H 0.76 Å, order 1.00"], "dipole_D": 0.0, "symmetry_number": 2}}, "reaction_enthalpy_at_298_K_kJ_mol": {"ωB97M-V": -132.7, "PW6B95-D3(BJ)": -133.0, "PBE0-D3(BJ)": -126.3, "r²SCAN-D4": -140.0, "CCSD(T)": -134.8, "range": "13.7 kJ/mol, 10% of their mean size", "signs": "agree"}, "of_which_zero_point_kJ_mol": -13.8, "reaction_entropy_at_298_K_J_mol_K": -40.8, "ωB97M-V_reaction_free_energy_at_1_bar_kJ_mol": {"100 °C": -116.9, "200 °C": -112.3, "300 °C": -107.9, "400 °C": -103.6}, "paths": [{"whole_spin": "singlet", "tries": 176, "path": "The lowest found. A lower one may exist.", "stages": [{"saddle_between": "the reactants' complex and the products' complex, by descents on the potential, whose saddle is like this one", "imaginary_mode_cm-1": "1234i", "enthalpy_over_the_free_reactants_at_298_K_kJ_mol": {"ωB97M-V": -36.2, "PW6B95-D3(BJ)": -37.1, "PBE0-D3(BJ)": -44.3, "r²SCAN-D4": -56.9, "CCSD(T)": -34.3, "range": "22.6 kJ/mol, 54% of their mean size", "signs": "agree"}, "of_which_zero_point_kJ_mol": -1.4, "entropy_at_298_K_J_mol_K": -173.8, "parting": ["Al–H 1.80 Å, order 0.51", "H–O 1.23 Å, order 0.38"], "forming": ["Al–O 1.87 Å, order 0.65", "H–H 1.06 Å, order 0.43"], "other_bonds_between_the_two": ["Al–H 1.81 Å, order 0.21"], "charge_on_the_first_reactants_atoms_e": -0.01, "structure_Å": "Al 0.00 0.00 0.00; C 1.61 -1.01 -0.44; H 2.08 -1.41 0.47; H 2.36 -0.37 -0.94; H 1.39 -1.86 -1.11; C 0.00 1.64 1.06; H 0.51 1.51 2.02; H 0.54 2.45 0.52; H -1.02 2.02 1.27; H -1.06 0.20 -1.44; C -2.02 -1.07 2.64; H -2.83 -0.90 3.37; H -1.19 -0.39 2.88; H -1.67 -2.11 2.75; C -2.53 -0.82 1.23; H -3.38 -1.48 1.00; H -2.88 0.22 1.12; O -1.50 -1.09 0.28; H -1.56 -0.47 -0.78"}], "lowest_complexes_found": [{"what": "the reactants' complex", "enthalpy_over_the_free_reactants_at_298_K_kJ_mol": {"ωB97M-V": -86.6, "PW6B95-D3(BJ)": -84.5, "PBE0-D3(BJ)": -84.5, "r²SCAN-D4": -88.5, "range": "4.0 kJ/mol, 5% of their mean size", "signs": "agree"}, "entropy_at_298_K_J_mol_K": -167.0, "parting": ["Al–H 1.61 Å, order 0.94", "H–O 0.97 Å, order 0.94"], "forming": ["Al–O 2.00 Å, order 0.42", "H–H 2.66 Å, order 0.00"], "charge_on_the_first_reactants_atoms_e": -0.31}]}], "rates": {"°C": [100, 200, 300, 400], "log10_rate_constant_cm3_per_molecule_and_s": {"ωB97M-V": [-10.5, -11.4, -11.9, -12.3], "PW6B95-D3(BJ)": [-10.4, -11.3, -11.8, -12.2], "PBE0-D3(BJ)": [-9.6, -10.5, -11.2, -11.6], "r²SCAN-D4": [-9.4, -9.5, -10.1, -10.7], "CCSD(T)": [-10.7, -11.6, -12.1, -12.4], "range": [1.3, 2.1, 2.0, 1.7]}, "ωB97M-V_log10_chance_per_collision": [-1.1, -2.0, -2.6, -3.0], "ωB97M-V_limited_at_300_°C_by": "a saddle", "ωB97M-V_tunnelling_factor_at_the_highest_saddle": [1.0, 1.0, 1.0, 1.0]}, "doubts": ["Some of these results are doubtful; see the notes after them."], "notes_on_the_results": {"doubts": ["Its highest saddle lies below the free reactants in electronic energy, where transition-state theory overstates the rate. No barrier was sought on the way into the complex before it."]}, "run_times": ["search over shapes, conformers and spins, with the learned potential OrbMol-v2, 4 runs (2 to 17 atoms): 12 to 50 s each on 4 vCPUs (AMD EPYC, Intel Xeon).", "ωB97X-D3(BJ) relaxations and vibrations, and single points in four functionals, in PySCF, 3 runs (2 to 10 atoms): 8 to 112 s each on 4 vCPUs (AMD EPYC, Intel Xeon).", "ωB97X-D3(BJ) relaxations and vibrations, and single points in four functionals, in PySCF (17 atoms): 395 s on 8 vCPUs (AMD EPYC).", "search for a reaction's path, with the learned potential OrbMol-v2, 2 runs (19 atoms): 404 to 426 s each on 16 vCPUs (AMD EPYC).", "ωB97X-D3(BJ) saddle search and vibrations, and single points in four functionals, in PySCF (19 atoms): 432 s on 8 vCPUs (AMD EPYC).", "ωB97X-D3(BJ) relaxation of a complex, its vibrations, and single points in four functionals, in PySCF (19 atoms): 491 s on 8 vCPUs (AMD EPYC).", "CCSD(T) in a triple-zeta basis, and MP2 in that and a quadruple-zeta one, in PySCF, 2 runs (17 to 19 atoms): 920 to 1,873 s each on 16 vCPUs (AMD EPYC).", "CCSD(T) in a triple-zeta basis, and MP2 in that and a quadruple-zeta one, in PySCF, 3 runs (2 to 10 atoms): 4 to 158 s each on 4 vCPUs (AMD EPYC, Intel Xeon)."]}